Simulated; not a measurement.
{"reaction": "Hf(CH3O)(MeCp)2(CH3) + cyclo[NHSiH2NHSiH2] → Hf(cyclo[NSiH2NHSiH2])(CH3O)(MeCp)2 + CH4", "site": "cyclo[NHSiH2NHSiH2] stands for a silazane ring of two Si. The surface is silicon nitride.", "what": "Exchange. It breaks Hf–C and H–N, and makes Hf–N and H–C.", "abbreviations": {"MeCp": "methylcyclopentadienyl, C6H7"}, "about": "In area-selective deposition, unwanted growth often starts at a few sites or flaws of the surface that should stay bare. This is one first reaction at such a site, of a precursor, a fragment of one, an inhibitor, a co-reactant or a by-product. The second reactant is a small molecule that stands for one site of a surface, and its other groups only cap the bonds that would go on into the solid. It's free in the gas, so it lacks the solid's stiffness, crowding and neighbouring sites, and a cap that bends round and binds can set a value or a trend. Each molecule is taken as a monomer, though some dimerise, as many of Al's do. The entropies and rates are those of two free molecules, so they don't give a chance of sticking to a surface. The reaction was listed by rule, so the same pair may react faster in another way, and its molecules may never have been made. A complex may be held by a cap, and needn't be the lowest. Formulas show which atoms were joined at the start, and no multiple bonds.", "method": {"program": "PySCF 2.15.1, in Gaussian basis sets with density fitting. Elements beyond Kr have scalar-relativistic core potentials, and lighter ones no relativity.", "search": "The learned potential OrbMol-v2 searched each molecule's shapes, conformers and spins. It sought the path from random guesses with the bonds half made, and by drawing the free molecules together, and followed each saddle down on both sides. Isomers of one complex are taken to interconvert freely.", "structures": "The lowest few forms of each molecule and the lowest path's saddles were relaxed in ωB97X-D3(BJ), in def2-TZVP with def2-SVP on C and H. So were that path's intermediates, and the reactants' complex and the deepest one where the potential binds them by over 34 kJ/mol, in one whole spin. That functional also gave the harmonic vibrations (by finite differences), the dipoles, the Mayer bond orders and the Hirshfeld charges, whose free atoms are spherical, spin-restricted Hartree–Fock ones.", "energies": "Single points on those structures in def2-TZVPD, with no counterpoise correction. ωB97M-V is the main method, and each molecule has the spin that is lowest in it. Open shells are unrestricted, and so is a singlet saddle, pair's complex or molecule with a partly filled d shell, where ωB97X-D3(BJ) finds that lower. Those states were tested for stability only in that functional, from which the others start. The d⁰ molecules of Cr, Ru and Os were tested too, unless a doubt says otherwise, but are taken as open shells only where all four functionals prefer that by 8 kJ/mol or more, since exact exchange favours it. Other singlet molecules are restricted and untested. r²SCAN has no exact exchange, and usually puts barriers too low. Spin–orbit coupling is left out, but for the levels of free O, OH and halogen atoms, which are from separate first-order PBE0 runs in our DFT code.", "thermal_terms": "Ideal gases at 1 bar, of rigid rotors with unscaled harmonic vibrations, each in one conformer. The entropy of modes under about 100 cm⁻¹ is damped by Grimme's formula. All the methods share these terms.", "rates": "Transition-state theory from the free reactants over each saddle, with Eckart's tunnelling. That is in series with their meeting, as hard spheres 5 Å across, and with the products' parting, by detailed balance with such a meeting (or for a single product, with its falling apart at kT/h). They're forward rates, in the limit of high pressure, with any complex in a steady state. An error of 10 kJ/mol changes one eightfold at 300 °C. The shared entropies' error can be tenfold too, and isn't in the spread."}, "known_errors": ["Against measurements on small molecules, ωB97M-V missed three of our five marks. Its reaction enthalpies are off by 7 kJ/mol on average (8%) in 27 cases with no transition metal, which passed, and by 20 (24%) in 14 with one, which missed. Its 16 rates of abstraction are off threefold on average, which passed. Its 12 other rates are off twentyfold, and their changes between like cases by 106%, which missed. The worst are its only two of transition metals: Ti(NMe2)4 with NH3 is ten million times too slow, for no known reason, and Fe(CO)4 with H2, which changes spin, 20,000 times too fast. Its 20 activation energies are off by 7 kJ/mol (42%), which missed. In that order CCSD(T), which lacks that Ti case, is off by 6%, 16%, elevenfold, eightfold and 21%. Four more cases have no calculated rate. Nearly all the rates are of silanes and germanes, and none is of Mo, W, Ru, Rh or Ir, nor of an exchange between centres, a silylation, an addition to an oxo or a transfer of O.", "DFT refines only the potential's lowest saddle for a stage, unless that fails. ", "No site's model was checked against a measurement on a surface. So a small difference between two sites may be chance."], "molecules": {"Hf(CH3O)(MeCp)2(CH3)": {"spin": "singlet", "reacting_bonds": ["Hf–C 2.27 Å, order 1.07"], "charges_e": ["Hf +0.56"], "dipole_D": 1.67, "symmetry_number": 1}, "cyclo[NHSiH2NHSiH2]": {"spin": "singlet", "reacting_bonds": ["H–N 1.00 Å, order 0.96"], "dipole_D": 0.0, "symmetry_number": 4}, "Hf(cyclo[NSiH2NHSiH2])(CH3O)(MeCp)2": {"spin": "singlet", "reacting_bonds": ["Hf–N 2.07 Å, order 0.91"], "charges_e": ["Hf +0.61"], "dipole_D": 1.55, "symmetry_number": 1}, "CH4": {"spin": "singlet", "reacting_bonds": ["H–C 1.10 Å, order 1.00"], "dipole_D": 0.0, "symmetry_number": 12}}, "reaction_enthalpy_at_298_K_kJ_mol": {"ωB97M-V": -126.3, "PW6B95-D3(BJ)": -133.6, "PBE0-D3(BJ)": -126.8, "r²SCAN-D4": -127.3, "range": "7.3 kJ/mol, 6% of their mean size", "signs": "agree"}, "of_which_zero_point_kJ_mol": 0.3, "reaction_entropy_at_298_K_J_mol_K": -44.3, "ωB97M-V_reaction_free_energy_at_1_bar_kJ_mol": {"100 °C": -109.1, "200 °C": -103.5, "300 °C": -97.7, "400 °C": -91.7}, "doubts": ["Some of these results are doubtful; see the notes after them."], "notes_on_the_results": {"doubts": ["cyclo[NHSiH2NHSiH2] has an imaginary mode, of 164i cm⁻¹, which is counted as real. A lower structure may lie near."]}, "run_times": ["search over shapes, conformers and spins, with the learned potential OrbMol-v2, 2 runs (36 to 41 atoms): 297 to 578 s each on 16 vCPUs (AMD EPYC).", "ωB97X-D3(BJ) relaxations and vibrations, and single points in four functionals, in PySCF (36 atoms): 8,254 s on 16 vCPUs (AMD EPYC).", "search over shapes, conformers and spins, with the learned potential OrbMol-v2, 2 runs (5 to 10 atoms): 9 to 28 s each on 4 vCPUs (AMD EPYC, Intel Xeon).", "ωB97X-D3(BJ) relaxations and vibrations, and single points in four functionals, in PySCF (10 atoms): 187 s on 8 vCPUs (AMD EPYC).", "ωB97X-D3(BJ) relaxations and vibrations, and single points in four functionals, in PySCF (41 atoms): 10,067 s on 32 vCPUs (AMD EPYC).", "ωB97X-D3(BJ) relaxations and vibrations, and single points in four functionals, in PySCF (5 atoms): 15 s on 4 vCPUs (AMD EPYC).", "search for a reaction's path, with the learned potential OrbMol-v2 (46 atoms): 4,688 s on 16 vCPUs (AMD EPYC).", "ωB97X-D3(BJ) saddle search and vibrations, and single points in four functionals, in PySCF (46 atoms): 14,597 s on 32 vCPUs (Intel Xeon).", "search for a reaction's path, with the learned potential OrbMol-v2 (46 atoms): 4,339 s on 32 vCPUs (AMD EPYC)."]}